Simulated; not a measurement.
{"subject": "Diffusion of C along the Σ11 (113)[1-10] symmetric tilt boundary of Au (fcc)", "series": ["Solutes and the host's own atoms diffusing along the Σ11 (113)[1-10] symmetric tilt boundary of Au (fcc), in which the moving element changes", "Diffusion of C along grain boundaries of Au (fcc), in which the boundary changes", "Diffusion of C along the Σ11 (113)[1-10] symmetric tilt boundary of metals, in which the host changes"], "method": "Plane-wave PAW r²SCAN, at a cutoff of 420 eV, with no spin–orbit coupling, zero-point energy, tunnelling or entropy. The periodic cell has 110 sites and one defect, 8.7 Å from its images. Its size is fixed, as are the atoms at its second boundary, 13.8 Å away. The perfect crystal's cell has 108 sites, and meshes that are about as dense. A learned potential proposed the defect's forms and the hops between them, some of several atoms at once, within about 4.5 Å of the boundary. An optimiser of ours then relaxed on r²SCAN's forces the forms that might be lowest, and the forms and saddles of the lowest routes, aiming at 0.03 eV/Å, on 6 k-points and with a Gaussian smearing of 0.25 eV. Those runs had no spin. Hops in which atoms pass from site to site in a ring round the cell were left out. Each relaxed hop was traced from end to end, in steps that move no atom by more than about 1 Å, so a short one may have no points but its ends and its top. No frequencies were calculated. Each energy is a single point on 29 k-points, with a search for lower electronic states, extrapolated from a smearing of 0.15 eV. There the program solves a few k-points and interpolates to the rest, and the search's trials take a coarser mesh. The other methods are such single points on r²SCAN's deciding structures, on 29 k-points, scaled to their own volume of Au: PBEsol (390 eV, lengths × 0.9893) and RPBE (390 eV, lengths × 1.0183). Lengths, charges and moments are r²SCAN's. A route is a chain of hops that carries C on without end, at least partly along the named direction, and its migration barrier is its highest point over that defect's lowest form. Each activation energy counts from the lowest state in its own cell, so where the boundary binds the mover it can have a higher one than the crystal and still carry more. An activation energy adds the cost of forming that defect from the lowest state of C in the same cell, with the host's atoms taken from or given to the perfect crystal. C was made to travel only as an interstitial.", "known_errors": "In random cases without a gap, a second search, twice as hard and on another potential, changed the easiest direction's value by 0.03 eV on average (2% of the mean value), and by over 0.1 eV in 4 of 32, and the other direction's by 0.02 eV on average (1% of the mean value), and by over 0.1 eV in 3 of 32. In tests, mostly of metals' grain boundaries, a new search in a cell of about twice the area changed the easiest direction's value by 0.15 eV on average (8% of the mean value), and by over 0.1 eV in 7 of 12, and the other direction's by 0.13 eV on average (6% of the mean value), and by over 0.1 eV in 3 of 11. One ordered boundary or interface at 0 K isn't a real one, which is more disordered and has many routes.", "lab_check": "This sort missed its lab check, of activation energies in metals. Differences between guests in one metal were off by 0.41 eV, or 148% of their measured size. Differences between metals' self-diffusion were off by 0.50 eV, or 54% of their measured size. Most guests' measurements are of the triple product, which includes segregation, and were compared with the route's top over the guest in the perfect crystal. The median of three of our higher-energy boundaries stood for a polycrystal. Each was taken in its easiest direction, though a real polycrystal needs the harder ones too.", "clean_boundary": {"method": "r²SCAN", "crystal": "fcc", "sigma": 11, "disorientation_deg": 50.48, "energy_J_m2": 0.129, "excess_volume_A": 0.14, "work_of_separation_J_m2": 2.0, "roomiest_hole_radius_A": 2.22, "roomiest_hole_radius_in_the_bulk_A": 2.06, "repeat_in_coincidence_cells": 1, "found_by": "A search of 3,383 trials on interatomic potentials, ranked by the learned PET-MAD, varied the grains' slide, the boundary's number of atoms and its repeat, at the crystal's composition. r²SCAN relaxed the lowest candidates, and this is the lowest of those that ended soundly, or the simplest that ties with it."}, "doubts": ["Some of these results are doubtful; see the notes after them."], "in_the_perfect_crystal": [{"defect": "C on a site", "searched": {"PET-MAD": {"starts": 5, "forms": 2}, "r²SCAN": {"forms": 2}}, "forms": [{"form": "A", "C": {"neighbours_A": {"Au": [2.07, 2.12, 2.12, 2.13, 2.13]}, "next_atom_beyond_those_A": 3.44, "Voronoi_volume_A3": 12.8, "from_the_nearest_Au_site_A": 1.85, "Bader_charge_e": -0.42}, "over_the_lowest_form_eV": {"r²SCAN": 0.0}}], "lowest_form_over_the_lowest_state_of_C_here_eV": {"r²SCAN": 0.23, "PBEsol": 0.26, "RPBE": 0.13}}, {"defect": "C as an interstitial", "searched": {"PET-MAD": {"starts": 23, "forms": 2, "paths": 8}, "r²SCAN": {"forms": 2, "paths": 1}}, "forms": [{"form": "A", "C": {"neighbours_A": {"Au": [2.03, 2.03, 2.03, 2.03]}, "next_atom_beyond_those_A": 3.43, "Voronoi_volume_A3": 12.5, "Bader_charge_e": -0.35}, "over_the_lowest_form_eV": {"r²SCAN": 0.0}}, {"form": "B", "C": {"neighbours_A": {"Au": [2.18, 2.18, 2.18, 2.18, 2.18, 2.18]}, "next_atom_beyond_those_A": 3.6, "Voronoi_volume_A3": 10.4, "Bader_charge_e": -0.49}, "over_the_lowest_form_eV": {"r²SCAN": 0.18}}], "lowest_form_over_the_lowest_state_of_C_here_eV": {"r²SCAN": 0.0, "PBEsol": 0.0, "RPBE": 0.0}, "main_hops": [{"hop": 1, "between_forms": ["A", "B"], "atoms_that_move_A": [["C", 1.78]], "C_at_the_top": {"neighbours_A": {"Au": [2.02, 2.03, 2.03]}, "next_atom_beyond_those_A": 2.61, "Voronoi_volume_A3": 11.8, "Bader_charge_e": -0.41}, "top_over_its_two_ends_eV": {"r²SCAN": [0.52, 0.35]}, "top_over_the_lowest_form_eV": {"r²SCAN": 0.52}}], "lowest_route_in_any_direction": {"hops_in_a_repeat": 2, "repeat_A": 2.91, "highest_hop": 1, "migration_barrier_eV": {"r²SCAN": 0.52, "PBEsol": 0.52, "RPBE": 0.49}}}], "at_the_boundary": [{"defect": "C on a site", "searched": {"PET-MAD": {"starts": 20, "forms": 4}, "r²SCAN": {"forms": 2}}, "forms": [{"form": "A", "C": {"height_A": 0.04, "neighbours_A": {"Au": [2.0, 2.06, 2.06, 2.06]}, "next_atom_beyond_those_A": 3.41, "Voronoi_volume_A3": 13.9, "from_the_nearest_Au_site_A": 1.82, "Bader_charge_e": -0.34}, "host_atoms_well_off_their_sites": 1, "over_the_lowest_form_eV": {"r²SCAN": 0.0}}], "lowest_form_over_the_lowest_state_of_C_here_eV": {"r²SCAN": 0.26, "PBEsol": 0.5, "RPBE": 0.13}}, {"defect": "C as an interstitial", "searched": {"PET-MAD": {"starts": 61, "forms": 13, "paths": 174}, "r²SCAN": {"forms": 6, "paths": 5, "further_tops_looked_at": 5}}, "forms": [{"form": "A", "C": {"height_A": 0.01, "neighbours_A": {"Au": [2.07, 2.14, 2.14, 2.15, 2.15]}, "next_atom_beyond_those_A": 3.46, "Voronoi_volume_A3": 11.9, "Bader_charge_e": -0.43}, "over_the_lowest_form_eV": {"r²SCAN": 0.0}}, {"form": "B", "C": {"height_A": 0.86, "neighbours_A": {"Au": [2.04, 2.04, 2.05, 2.05]}, "next_atom_beyond_those_A": 2.92, "Voronoi_volume_A3": 12.5, "Bader_charge_e": -0.36}, "over_the_lowest_form_eV": {"r²SCAN": 0.29}}, {"form": "C", "C": {"height_A": 1.48, "neighbours_A": {"Au": [2.02, 2.03, 2.05, 2.05]}, "next_atom_beyond_those_A": 3.36, "Voronoi_volume_A3": 13.0, "Bader_charge_e": -0.34}, "over_the_lowest_form_eV": {"r²SCAN": 0.3}}, {"form": "D", "C": {"height_A": 0.92, "neighbours_A": {"Au": [2.06, 2.15, 2.15, 2.16, 2.16]}, "next_atom_beyond_those_A": 3.24, "Voronoi_volume_A3": 11.6, "Bader_charge_e": -0.43}, "over_the_lowest_form_eV": {"r²SCAN": 0.46}}, {"form": "E", "C": {"height_A": 0.01, "neighbours_A": {"Au": [2.23, 2.23, 2.23, 2.23, 2.31, 2.31]}, "next_atom_beyond_those_A": 3.02, "Voronoi_volume_A3": 11.3, "Bader_charge_e": -0.49}, "over_the_lowest_form_eV": {"r²SCAN": 0.49}}, {"form": "F", "C": {"height_A": 1.54, "neighbours_A": {"Au": [2.07, 2.14, 2.14, 2.21, 2.21, 2.6]}, "next_atom_beyond_those_A": 3.49, "Voronoi_volume_A3": 11.1, "Bader_charge_e": -0.46}, "over_the_lowest_form_eV": {"r²SCAN": 0.51}}], "lowest_form_over_the_lowest_state_of_C_here_eV": {"r²SCAN": 0.0, "PBEsol": 0.0, "RPBE": 0.0}, "main_hops": [{"hop": 1, "between_forms": ["A", "E"], "atoms_that_move_A": [["C", 1.37]], "C_at_the_top": {"height_A": 0.01, "neighbours_A": {"Au": [2.14, 2.15, 2.15, 2.15]}, "next_atom_beyond_those_A": 2.64, "Voronoi_volume_A3": 11.7, "Bader_charge_e": -0.47}, "top_over_its_two_ends_eV": {"r²SCAN": [0.57, 0.08]}, "top_over_the_lowest_form_eV": {"r²SCAN": 0.57}}, {"hop": 2, "between_forms": ["D", "C"], "atoms_that_move_A": [["C", 1.58]], "C_at_the_top": {"height_A": 0.89, "neighbours_A": {"Au": [2.03, 2.05, 2.06, 2.08]}, "next_atom_beyond_those_A": 2.99, "Voronoi_volume_A3": 12.2, "Bader_charge_e": -0.37}, "top_over_its_two_ends_eV": {"r²SCAN": [0.14, 0.31]}, "top_over_the_lowest_form_eV": {"r²SCAN": 0.6}}, {"hop": 3, "between_forms": ["E", "B"], "atoms_that_move_A": [["C", 2.34]], "C_at_the_top": {"height_A": 0.9, "neighbours_A": {"Au": [2.02, 2.03, 2.04]}, "next_atom_beyond_those_A": 2.38, "Voronoi_volume_A3": 12.4, "Bader_charge_e": -0.39}, "top_over_its_two_ends_eV": {"r²SCAN": [0.22, 0.42]}, "top_over_the_lowest_form_eV": {"r²SCAN": 0.71}}, {"hop": 4, "between_forms": ["A", "F"], "atoms_that_move_A": [["C", 1.76]], "C_at_the_top": {"height_A": 0.98, "neighbours_A": {"Au": [2.01, 2.03, 2.03]}, "next_atom_beyond_those_A": 2.71, "Voronoi_volume_A3": 12.6, "Bader_charge_e": -0.37}, "top_over_its_two_ends_eV": {"r²SCAN": [0.71, 0.2]}, "top_over_the_lowest_form_eV": {"r²SCAN": 0.71}}, {"hop": 5, "between_forms": ["B", "F"], "atoms_that_move_A": [["C", 1.68]], "C_at_the_top": {"height_A": 1.17, "neighbours_A": {"Au": [2.01, 2.02, 2.06]}, "next_atom_beyond_those_A": 2.46, "Voronoi_volume_A3": 12.0, "Bader_charge_e": -0.4}, "top_over_its_two_ends_eV": {"r²SCAN": [0.5, 0.28]}, "top_over_the_lowest_form_eV": {"r²SCAN": 0.79}}], "lowest_route_along_[1-10]": {"hops_in_a_repeat": 2, "repeat_A": {"[1-10]": 2.92, "[33-2]": 0.0}, "highest_hop": 2, "migration_barrier_eV": {"r²SCAN": 0.6, "PBEsol": 0.73, "RPBE": 0.5}}, "lowest_route_along_[33-2]": {"hops_in_a_repeat": 4, "repeat_A": {"[1-10]": 1.46, "[33-2]": 4.84}, "highest_hop": 5, "migration_barrier_eV": {"r²SCAN": 0.79, "PBEsol": 0.88, "RPBE": 0.69}}}], "result": {"in the perfect crystal": {"carried_in_r²SCAN_by": "C as an interstitial", "activation_energy_eV": {"r²SCAN": 0.52, "PBEsol": 0.52, "RPBE": 0.49}}, "along [1-10]": {"carried_in_r²SCAN_by": "C as an interstitial", "activation_energy_eV": {"r²SCAN": 0.6, "PBEsol": 0.73, "RPBE": 0.5}}, "along [33-2]": {"carried_in_r²SCAN_by": "C as an interstitial", "activation_energy_eV": {"r²SCAN": 0.79, "PBEsol": 0.88, "RPBE": 0.69}}, "segregation_energy_eV_negative_if_bound": {"r²SCAN": -0.55, "PBEsol": -0.72, "RPBE": -0.43}, "easiest_top_over_the_lowest_state_in_the_perfect_crystal_eV": {"r²SCAN": 0.05, "PBEsol": 0.01, "RPBE": 0.07}, "easiest_direction_less_the_perfect_crystal_eV": {"r²SCAN": 0.08, "PBEsol": 0.22, "RPBE": 0.01}, "agreement": "In r²SCAN and PBEsol the activation energy is higher along the boundary. In RPBE the difference is within 0.05 eV of zero. They span 0.21 eV, or 95% of the largest.", "with_the_segregation_energy_counted": {"about": "That difference plus the segregation energy is the change in the activation energy of the flux of C, while it's dilute and in equilibrium with the perfect crystal. A strongly bound one soon fills its sites, and then gains less.", "easiest_direction_less_the_perfect_crystal_eV": {"r²SCAN": -0.47, "PBEsol": -0.5, "RPBE": -0.42}, "agreement": "The methods agree on the sign. In r²SCAN, PBEsol and RPBE that flux has a lower activation energy along the boundary. They span 0.08 eV, or 16% of the largest."}, "log10_rates": {"about": "The common logarithm of (kT/h) exp(−E/kT), per second, with that activation energy as E. The prefactor is assumed, and entropies and correlation are left out, so it may be off by a few powers of ten.", "at_100_C": {"easiest direction": {"r²SCAN": 4.8, "PBEsol": 3.0, "RPBE": 6.1, "spread": 3.1}, "perfect crystal": {"r²SCAN": 5.9, "PBEsol": 5.9, "RPBE": 6.3, "spread": 0.4}}, "at_400_C": {"easiest direction": {"r²SCAN": 8.7, "PBEsol": 7.7, "RPBE": 9.4, "spread": 1.7}, "perfect crystal": {"r²SCAN": 9.3, "PBEsol": 9.3, "RPBE": 9.5, "spread": 0.2}}}}, "structures": {"of": "C as an interstitial, at the boundary, relaxed in r²SCAN", "cell_A": [[7.2911, 4.8364, 0.0], [-7.2911, 4.8364, 0.0], [0.0, 0.0, 27.6438]], "boundary_at_z_A": 13.82, "symbols": "Au Au Au Au Au Au Au Au Au Au Au Au Au Au Au Au Au Au Au Au Au Au Au Au Au Au Au Au Au Au Au Au Au Au Au Au Au Au Au Au Au Au Au Au Au Au Au Au Au Au Au Au Au Au Au Au Au Au Au Au Au Au Au Au Au Au Au Au Au Au Au Au Au Au Au Au Au Au Au Au Au Au Au Au Au Au Au Au Au Au Au Au Au Au Au Au Au Au Au Au Au Au Au Au Au Au Au Au Au Au C", "lowest_form_A": [[-2.19, 7.29, 0.0], [-3.65, 5.07, 1.37], [-3.65, 5.07, 26.27], [0.73, 7.29, 0.0], [-0.73, 5.07, 1.37], [-0.73, 5.07, 26.27], [2.19, 2.45, 0.0], [0.73, 0.24, 1.37], [0.73, 0.24, 26.27], [3.65, 7.29, 0.0], [2.19, 5.07, 1.37], [2.19, 5.07, 26.27], [6.56, 7.29, 0.0], [5.1, 5.07, 1.37], [5.1, 5.07, 26.27], [-0.73, 7.7, 2.51], [-2.19, 5.51, 3.83], [-2.19, 8.13, 5.01], [-3.64, 5.94, 6.29], [-0.73, 8.57, 7.5], [-2.19, 6.38, 8.78], [-2.19, 8.99, 9.99], [-3.64, 6.79, 11.29], [-0.64, 9.47, 12.43], [-2.19, 6.89, 13.83], [-0.64, 9.47, 15.22], [-3.64, 6.78, 16.36], [-2.19, 8.99, 17.66], [-2.19, 6.37, 18.87], [-0.73, 8.57, 20.14], [-3.64, 5.94, 21.36], [-2.19, 8.13, 22.63], [-2.19, 5.51, 23.82], [-0.73, 7.7, 25.14], [2.19, 7.7, 2.51], [0.73, 5.51, 3.83], [0.73, 8.14, 5.02], [-0.73, 5.94, 6.29], [2.18, 8.57, 7.5], [0.72, 6.38, 8.77], [0.73, 9.02, 9.98], [-0.73, 6.79, 11.29], [2.21, 9.42, 12.44], [0.77, 7.15, 13.83], [2.21, 9.42, 15.21], [-0.74, 6.78, 16.36], [0.73, 9.01, 17.68], [0.72, 6.38, 18.88], [2.18, 8.57, 20.15], [-0.73, 5.94, 21.36], [0.73, 8.13, 22.63], [0.73, 5.51, 23.82], [2.19, 7.7, 25.14], [3.65, 2.87, 2.51], [2.19, 0.68, 3.83], [2.19, 3.3, 5.02], [0.73, 1.11, 6.29], [3.65, 3.74, 7.5], [2.2, 1.55, 8.77], [2.19, 4.18, 9.98], [0.76, 1.99, 11.27], [3.56, 4.64, 12.43], [2.15, 2.31, 13.83], [3.56, 4.63, 15.22], [0.76, 1.99, 16.39], [2.19, 4.18, 17.68], [2.2, 1.54, 18.88], [3.65, 3.74, 20.14], [0.73, 1.1, 21.36], [2.19, 3.3, 22.63], [2.19, 0.67, 23.82], [3.65, 2.87, 25.14], [5.1, 7.7, 2.51], [3.65, 5.51, 3.83], [3.64, 8.14, 5.01], [2.19, 5.94, 6.29], [5.1, 8.57, 7.49], [3.64, 6.37, 8.76], [3.65, 8.99, 9.95], [2.16, 6.83, 11.27], [5.1, 9.33, 12.42], [3.63, 7.27, 13.83], [5.11, 9.33, 15.24], [2.16, 6.82, 16.39], [3.65, 8.99, 17.7], [3.64, 6.37, 18.89], [5.11, 8.57, 20.16], [2.19, 5.94, 21.36], [3.64, 8.13, 22.63], [3.65, 5.51, 23.82], [5.1, 7.7, 25.14], [8.02, 7.7, 2.51], [6.56, 5.51, 3.83], [6.56, 8.14, 5.01], [5.1, 5.94, 6.29], [8.03, 8.57, 7.5], [6.57, 6.37, 8.76], [6.56, 8.99, 9.95], [5.1, 6.78, 11.24], [8.0, 9.42, 12.44], [6.58, 7.27, 13.83], [8.0, 9.42, 15.21], [5.11, 6.77, 16.41], [6.56, 8.99, 17.7], [6.57, 6.37, 18.89], [8.03, 8.57, 20.15], [5.1, 5.94, 21.36], [6.56, 8.13, 22.63], [6.56, 5.51, 23.82], [8.02, 7.7, 25.14], [5.11, 4.12, 13.83]], "top_of_the_easiest_route_A": [[-2.19, 7.29, 0.0], [-3.65, 5.07, 1.37], [-3.65, 5.07, 26.27], [0.73, 7.29, 0.0], [-0.73, 5.07, 1.37], [-0.73, 5.07, 26.27], [2.19, 2.45, 0.0], [0.73, 0.24, 1.37], [0.73, 0.24, 26.27], [3.65, 7.29, 0.0], [2.19, 5.07, 1.37], [2.19, 5.07, 26.27], [6.56, 7.29, 0.0], [5.1, 5.07, 1.37], [5.1, 5.07, 26.27], [-0.75, 7.69, 2.5], [-2.23, 5.48, 3.82], [-2.26, 8.09, 5.01], [-3.74, 5.88, 6.28], [-0.84, 8.5, 7.5], [-2.33, 6.29, 8.75], [-2.35, 8.9, 9.99], [-3.88, 6.7, 11.19], [-0.95, 9.27, 12.47], [-2.61, 7.2, 13.66], [-0.37, 9.52, 15.21], [-3.52, 6.94, 16.42], [-2.03, 9.12, 17.7], [-2.05, 6.46, 18.93], [-0.6, 8.65, 20.16], [-3.54, 6.01, 21.38], [-2.11, 8.18, 22.64], [-2.13, 5.54, 23.83], [-0.7, 7.71, 25.15], [2.16, 7.69, 2.5], [0.68, 5.48, 3.82], [0.66, 8.09, 5.01], [-0.82, 5.88, 6.28], [2.07, 8.5, 7.49], [0.59, 6.29, 8.75], [0.57, 8.9, 9.97], [-0.91, 6.69, 11.23], [1.96, 9.29, 12.47], [0.67, 7.06, 13.76], [2.51, 9.5, 15.2], [-0.5, 6.98, 16.59], [0.96, 9.13, 17.72], [0.91, 6.48, 18.96], [2.34, 8.66, 20.18], [-0.63, 6.0, 21.38], [0.81, 8.18, 22.65], [0.78, 5.54, 23.83], [2.22, 7.71, 25.14], [3.62, 2.86, 2.5], [2.14, 0.65, 3.82], [2.12, 3.26, 5.01], [0.63, 1.04, 6.27], [3.53, 3.66, 7.49], [2.03, 1.45, 8.73], [2.02, 4.07, 9.96], [0.52, 1.82, 11.22], [3.35, 4.52, 12.46], [1.9, 2.19, 13.72], [4.06, 4.7, 15.15], [0.91, 2.08, 16.4], [2.36, 4.29, 17.69], [2.36, 1.64, 18.9], [3.77, 3.82, 20.17], [0.84, 1.17, 21.36], [2.26, 3.34, 22.65], [2.24, 0.7, 23.82], [3.67, 2.88, 25.14], [5.08, 7.69, 2.5], [3.6, 5.48, 3.82], [3.58, 8.09, 5.0], [2.1, 5.88, 6.28], [4.99, 8.5, 7.48], [3.5, 6.29, 8.76], [3.48, 8.9, 9.95], [2.0, 6.7, 11.25], [4.86, 9.32, 12.4], [3.53, 7.18, 13.79], [5.57, 9.33, 15.1], [2.4, 6.89, 16.4], [3.87, 9.11, 17.64], [3.81, 6.48, 18.9], [5.24, 8.65, 20.15], [2.3, 6.0, 21.4], [3.73, 8.18, 22.65], [3.71, 5.54, 23.83], [5.13, 7.71, 25.14], [8.0, 7.69, 2.5], [6.51, 5.48, 3.82], [6.49, 8.09, 5.0], [5.01, 5.88, 6.28], [7.9, 8.5, 7.48], [6.41, 6.28, 8.75], [6.4, 8.9, 9.96], [4.91, 6.67, 11.25], [7.77, 9.27, 12.43], [6.37, 7.01, 13.72], [8.56, 9.41, 15.1], [5.29, 6.9, 16.4], [6.77, 9.1, 17.67], [6.73, 6.47, 18.89], [8.14, 8.65, 20.16], [5.22, 6.0, 21.36], [6.64, 8.18, 22.64], [6.62, 5.54, 23.82], [8.05, 7.71, 25.14], [-1.06, 6.4, 14.71]]}, "notes_on_the_results": {"doubts": ["For C as an interstitial, at the boundary: at its highest point along [1-10] the two sides have sheared by 0.5 Å, which one defect couldn't do to a wide boundary, so that barrier may depend on the cell's width."]}, "run_times": ["search for forms and paths on the learned potential PET-MAD, 11 runs (108 to 111 atoms): 2 to 367 s each on 8 vCPUs (AMD EPYC, AMD EPYC 9755, Intel Xeon).", "search for forms and paths on the learned potential PET-MAD, 2 runs (108 to 111 atoms): 22 to 1,389 s each on 16 vCPUs (AMD EPYC, AMD EPYC 9755).", "force constants on the learned potential PET-MAD, from which DFT's optimiser starts, 6 runs (108 to 111 atoms): 26 to 68 s each on 8 vCPUs (AMD EPYC 9755, Intel Xeon).", "r²SCAN relaxations of forms, paths and saddles in the DFT code, 7 runs (108 to 111 atoms): 11 to 67 s each on one H100.", "r²SCAN single point, with a search for lower electronic states, in the DFT code, 17 runs (108 to 111 atoms): 34 to 57 s each on one H100.", "PBEsol stresses of the perfect crystal, for its lattice, in the DFT code (1 atoms): 5 s on 16 vCPUs (AMD EPYC).", "PBEsol single point, with a search for lower electronic states, in the DFT code, 7 runs (108 to 111 atoms): 19 to 22 s each on one H100.", "RPBE stresses of the perfect crystal, for its lattice, in the DFT code (1 atoms): 8 s on 16 vCPUs (AMD EPYC).", "RPBE single point, with a search for lower electronic states, in the DFT code, 7 runs (108 to 111 atoms): 13 to 23 s each on one H100.", "PBEsol single point, with a search for lower electronic states, in the DFT code, 2 runs (108 to 110 atoms): 136 to 215 s each on 16 vCPUs (AMD EPYC).", "RPBE single point, with a search for lower electronic states, in the DFT code, 2 runs (108 to 110 atoms): 125 to 681 s each on 16 vCPUs (AMD EPYC, Intel Xeon Platinum 8488C).", "r²SCAN relaxations of forms, paths and saddles in the DFT code, 4 runs (108 to 109 atoms): 306 to 1,621 s each on 8 vCPUs (AMD EPYC 9755).", "r²SCAN single point, with a search for lower electronic states, in the DFT code (108 atoms): 30 s on one H200."]}